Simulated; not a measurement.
{"material": "I-42d CuAlTe₂(110) on P4₂/mnm GeO₂(100)", "family": "junctions of semiconductors and insulators", "design": {"substrate": "GeO2", "film": "CuAlTe2", "fit": 1}, "method": "One abrupt interface between two stoichiometric slabs in vacuum, at 0 K, with the film strained to the substrate. Indices are on the axes of each space group's standard setting. Each crystal was relaxed beforehand in r²SCAN+rVV10 in VASP. The learned potential PET-MAD ranked its faces and endings, and with D3 chose the arrangement, and but for magnetic metals and some other magnets set the film's thinning and inner displacements and each slab's far face, which DFT holds as they are. r²SCAN+rVV10 in our DFT code (PAW, 480 eV, dipole correction) relaxed up to 6 Å on each side of the interface, and the same atoms of each slab alone, for up to three pairs of endings. The values are those of the pair with the highest work of separation less the cost of its two cuts, which is the potential's less what the bare slabs gain in DFT. Band edges are those of the unstrained bulk crystals in HSE06, plus any spin–orbit shift from r²SCAN in VASP, lined up by the atoms' potentials in each slab's middle, and followed to the interface along any field there.", "check_against_measurements": {"summary": "The valence offsets were compared with published measurements on 103 pairs, whatever face was measured, and the conduction offsets on 40, many of them derived from measured gaps. They were 0.91 and 0.93 eV off (root mean square). Half of the valence offsets were within 0.38 eV, but 19 missed by over 1 eV, and the worst by 3.9 eV. Sorted afterwards, those with a face that is said to be made neutral by a partly filled plane, or with a warning of a field, did no better than predicting no change, and those with a gap of over 6 eV were about 1.2 eV off. The work and the dipole are unchecked. About a fifth of the library was added after this comparison: most of its magnets, ordered alloys and semimetals, every crystal of over 24 atoms, and those with Pr, Nd or a noble gas.", "properties": {"valence offset": {"bar": "missed, with a mean error in a change of 0.92 eV, against a bar of 0.35 and 1.76 for predicting no change", "least_change_taken_as_resolved": "0.95 eV"}, "conduction offset": {"bar": "missed, with a mean error in a change of 0.70 eV, against a bar of 0.35 and 1.42 for predicting no change", "least_change_taken_as_resolved": "0.95 eV"}}}, "known_limit": "Our DFT code often warns that a k-mesh, which is shifted off Γ, lacks the crystal's symmetry. For 107 bulk crystals with that warning, the HSE06 gaps were within 0.1 eV of VASP's. Its effect on the slabs is untested.", "warnings": ["Nothing tests how far the two crystals would react in time, or whether this interface could be grown. Other faces, endings or oxygen contents can give very different values."], "caution": "Some of these results are doubtful; see the notes after them.", "substrate": {"formula": "GeO2", "space_group": "P4_2/mnm", "lattice_lengths_A": [4.4, 4.4, 2.875], "face": "(100)", "cells_in_the_ending": 1, "outer_planes_before_relaxing": "O, Ge at 0.9 Å, O at 1.7 Å, O at 2.2 Å", "on_the_relaxed_bare_face": "each element's outermost atom lies at a depth of 0.0 Å for O and 1.0 Å for Ge", "hse06_gap_eV": 3.75, "r2scan_rvv10_gap_without_spin_orbit_coupling_eV": 2.51, "spin_orbit_coupling_included": true, "bare_ionisation_energy_eV": 9.57, "bare_electron_affinity_eV": 5.82}, "film": {"formula": "CuAlTe2", "space_group": "I-42d", "lattice_lengths_A": [6.017, 6.017, 11.96], "face": "(110)", "cells_in_the_ending": 1, "outer_planes_before_relaxing": "CuAlTe₂, CuAlTe₂ at 2.2 Å", "on_the_relaxed_bare_face": "each element's outermost atom lies at a depth of 0.0 Å for Te, 1.0 Å for Cu and 1.1 Å for Al", "note": "The lattice lengths are the unstrained crystal's, and the bare levels the strained film's.", "hse06_gap_eV": 2.11, "r2scan_rvv10_gap_without_spin_orbit_coupling_eV": 1.69, "spin_orbit_coupling_included": true, "bare_ionisation_energy_eV": 5.31, "bare_electron_affinity_eV": 3.2}, "fit": "1 cell of CuAlTe₂(110) on 4 of GeO₂(100), with [1-1-1] along [01-2], in 50.6 Å² and 132 atoms; the film is strained by +3.4% and −3.8% in the plane and +0.9% along its normal", "values": {"valence_offset_eV": 3.36, "conduction_offset_eV": 1.72, "work_of_separation_J_per_m2": 0.71, "shortest_distance_across_A": 1.81, "interface_dipole_eV": -0.9, "alignment": "staggered (type II), with the lower conduction edge in GeO₂ and the higher valence edge in CuAlTe₂"}, "standard_errors": {"valence_offset_eV": 0.2, "conduction_offset_eV": 0.2, "interface_dipole_eV": 0.2}, "definitions": {"valence_offset_eV": "The film's valence edge less the substrate's.", "conduction_offset_eV": "The film's conduction edge less the substrate's.", "work_of_separation_J_per_m2": "The energy to part the interface into two relaxed slabs, with the film still strained.", "shortest_distance_across_A": "The shortest distance between an atom of the substrate and one of the film.", "interface_dipole_eV": "How far joining raises the film's levels against the substrate's, from where a common vacuum level puts them.", "standard_errors": "Rough allowances for tied endings, a field in a slab, charge in r²SCAN's bands or a semimetal's gap on the k-mesh. They aren't statistical, and leave out the method's own error."}, "search": ["the learned potential PET-MAD, with D3's dispersion, relaxed 32 placings, and has a work of separation of 0.73 J/m² for this one", "GeO₂ ends, before relaxing and in one cell of its face, in O, Ge at 0.9 Å, O at 1.7 Å, O at 2.2 Å", "CuAlTe₂ ends, before relaxing and in one cell of its face, in CuAlTe₂, CuAlTe₂ at 2.2 Å"], "other_endings": [], "bonding": "shortest distance across 1.81 Å (Al–O, the film's atom first); contacts within 1.17 times their covalent radii and 0.7 Å of both atoms' shortest: Al–O 2.0 per nm² at 1.81 Å, Cu–O 2.0 per nm² at 2.09 Å, Te–Ge 2.0 per nm² at 2.82 Å", "structure": {"cell_A": [[5.751, 4.4, 0.0], [-5.751, 4.4, 0.0], [0.0, 0.0, 50.4]], "symbols": "O Ge O O Ge O O Ge O O Ge O O Ge O O Ge O O Ge O O Ge O O Ge O O Ge O O Ge O O Ge O O Ge O O Ge O O Ge O O Ge O O Ge O O Ge O O Ge O O Ge O O Ge O O Ge O O Ge O O Ge O O Ge O O Ge O O Ge O O Ge O O Ge O O Ge O O Ge O O Ge O Te Cu Al Te Te Cu Al Te Te Cu Al Te Te Cu Al Te Te Cu Al Te Te Cu Al Te Te Cu Al Te Te Cu Al Te Te Cu Al Te", "substrate_atoms": 96, "positions_from_the_learned_potential_A": [[-2.88, 6.0, 6.88], [-1.44, 6.52, 7.85], [2.88, 3.2, 8.62], [-1.44, 5.32, 9.23], [-2.88, 4.4, 10.05], [4.31, 3.54, 10.89], [-2.88, 5.74, 11.4], [-1.44, 6.6, 12.25], [2.88, 3.06, 13.11], [-1.44, 5.26, 13.6], [-2.88, 4.4, 14.45], [4.31, 3.54, 15.31], [-2.88, 5.74, 15.8], [-1.44, 6.6, 16.65], [2.88, 3.06, 17.51], [-1.44, 5.26, 17.99], [-2.88, 4.4, 18.85], [4.31, 3.55, 19.72], [-2.88, 5.75, 20.25], [-1.46, 6.64, 21.06], [2.86, 3.16, 21.96], [-1.45, 5.41, 22.48], [-2.86, 4.34, 23.24], [4.42, 3.68, 24.17], [-0.0, 1.6, 6.88], [1.44, 2.12, 7.85], [0.0, 3.2, 8.62], [-4.31, 5.32, 9.23], [0.0, 0.0, 10.05], [1.44, 3.54, 10.89], [-0.0, 1.34, 11.4], [1.44, 2.2, 12.25], [0.0, 3.06, 13.11], [-4.31, 5.26, 13.6], [0.0, 0.0, 14.45], [1.44, 3.54, 15.31], [-0.0, 1.34, 15.8], [1.44, 2.2, 16.65], [0.0, 3.06, 17.51], [-4.31, 5.26, 17.99], [0.0, 0.0, 18.85], [1.44, 3.55, 19.72], [0.01, 1.34, 20.24], [1.46, 2.24, 21.06], [-0.0, 3.12, 21.86], [-4.31, 5.4, 22.52], [0.01, 8.72, 23.17], [1.27, 3.64, 24.26], [-0.0, 6.0, 6.88], [1.44, 6.52, 7.85], [0.0, 7.6, 8.62], [1.44, 5.32, 9.23], [0.0, 4.4, 10.05], [-4.31, 3.54, 10.89], [-0.0, 5.74, 11.4], [1.44, 6.6, 12.25], [0.0, 7.46, 13.11], [1.44, 5.26, 13.6], [0.0, 4.4, 14.45], [-4.31, 3.54, 15.31], [-0.0, 5.74, 15.8], [1.44, 6.6, 16.65], [0.0, 7.46, 17.51], [1.44, 5.26, 17.99], [0.0, 4.4, 18.85], [-4.31, 3.54, 19.72], [-0.01, 5.72, 20.25], [1.44, 6.59, 21.04], [0.02, 7.51, 21.85], [1.4, 5.37, 22.57], [-0.05, 4.34, 23.17], [-4.33, 3.72, 24.17], [2.87, 6.0, 6.88], [-1.44, 2.12, 7.85], [-2.88, 3.2, 8.62], [4.31, 5.32, 9.23], [2.88, 4.4, 10.05], [-1.44, 3.54, 10.89], [2.88, 5.74, 11.4], [-1.44, 2.2, 12.25], [-2.88, 3.06, 13.11], [4.31, 5.26, 13.6], [2.88, 4.4, 14.45], [-1.44, 3.54, 15.31], [2.88, 5.74, 15.8], [-1.44, 2.2, 16.65], [-2.88, 3.06, 17.51], [4.31, 5.26, 17.99], [2.88, 4.4, 18.85], [-1.44, 3.54, 19.72], [2.87, 5.72, 20.25], [-1.44, 2.2, 21.03], [-2.88, 3.09, 21.9], [4.35, 5.41, 22.49], [2.94, 4.46, 23.39], [-1.42, 3.74, 24.18], [2.99, 5.68, 43.2], [-3.78, 3.58, 42.53], [2.01, 3.37, 42.42], [-2.8, 5.69, 43.52], [-0.04, 7.94, 40.99], [-1.77, 5.96, 41.2], [-1.38, 1.42, 41.0], [-0.1, 3.72, 40.96], [-2.94, 5.79, 38.87], [1.42, 3.59, 38.88], [-4.32, 3.54, 38.83], [2.87, 5.74, 38.82], [-0.03, 3.54, 36.73], [-1.44, 1.36, 36.7], [-1.44, 5.77, 36.7], [-0.02, 8.0, 36.66], [2.85, 5.8, 34.59], [-4.31, 3.56, 34.54], [1.43, 3.57, 34.55], [-2.91, 5.74, 34.51], [-0.03, 7.94, 32.44], [-1.44, 5.76, 32.4], [-1.44, 1.37, 32.4], [-0.02, 3.6, 32.37], [-2.92, 5.83, 30.34], [1.4, 3.59, 30.2], [-4.3, 3.59, 30.26], [2.85, 5.75, 30.2], [-0.09, 3.56, 28.11], [-1.45, 1.37, 28.05], [-1.44, 5.79, 28.18], [-0.05, 8.02, 28.13], [2.87, 5.83, 25.94], [-4.26, 3.56, 26.17], [1.53, 3.66, 26.05], [-2.93, 5.84, 26.12]], "relaxed_positions_A": [[-2.88, 6.0, 6.88], [-1.44, 6.52, 7.85], [2.88, 3.2, 8.62], [-1.44, 5.32, 9.23], [-2.88, 4.4, 10.05], [4.31, 3.54, 10.89], [-2.88, 5.74, 11.4], [-1.44, 6.6, 12.25], [2.88, 3.06, 13.11], [-1.44, 5.26, 13.6], [-2.88, 4.4, 14.45], [4.31, 3.54, 15.31], [-2.88, 5.74, 15.8], [-1.44, 6.6, 16.65], [2.88, 3.06, 17.51], [-1.44, 5.26, 17.99], [-2.88, 4.4, 18.85], [4.31, 3.54, 19.7], [-2.87, 5.75, 20.22], [-1.46, 6.63, 21.07], [2.87, 3.16, 21.93], [-1.44, 5.38, 22.46], [-2.87, 4.35, 23.28], [4.42, 3.61, 24.12], [-0.0, 1.6, 6.88], [1.44, 2.12, 7.85], [0.0, 3.2, 8.62], [-4.31, 5.32, 9.23], [0.0, 0.0, 10.05], [1.44, 3.54, 10.89], [-0.0, 1.34, 11.4], [1.44, 2.2, 12.25], [0.0, 3.06, 13.11], [-4.31, 5.26, 13.6], [0.0, 0.0, 14.45], [1.44, 3.54, 15.31], [0.0, 1.34, 15.8], [1.44, 2.2, 16.65], [0.0, 3.06, 17.51], [-4.31, 5.26, 17.99], [0.0, 0.0, 18.85], [1.44, 3.53, 19.69], [0.02, 1.33, 20.21], [1.47, 2.22, 21.07], [0.01, 3.11, 21.82], [-4.31, 5.4, 22.5], [0.01, 8.69, 23.17], [1.28, 3.61, 24.23], [-0.0, 6.0, 6.88], [1.44, 6.52, 7.85], [0.0, 7.6, 8.62], [1.44, 5.32, 9.23], [0.0, 4.4, 10.05], [-4.31, 3.54, 10.89], [-0.0, 5.74, 11.4], [1.44, 6.6, 12.25], [0.0, 7.46, 13.11], [1.44, 5.26, 13.6], [0.0, 4.4, 14.45], [-4.31, 3.54, 15.31], [0.0, 5.74, 15.8], [1.44, 6.6, 16.65], [0.0, 7.46, 17.51], [1.44, 5.26, 17.99], [0.0, 4.4, 18.85], [-4.31, 3.53, 19.68], [-0.01, 5.73, 20.21], [1.44, 6.58, 21.05], [0.02, 7.51, 21.81], [1.41, 5.36, 22.54], [-0.03, 4.32, 23.15], [-4.34, 3.67, 24.14], [2.87, 6.0, 6.88], [-1.44, 2.12, 7.85], [-2.88, 3.2, 8.62], [4.31, 5.32, 9.23], [2.88, 4.4, 10.05], [-1.44, 3.54, 10.89], [2.88, 5.74, 11.4], [-1.44, 2.2, 12.25], [-2.88, 3.06, 13.11], [4.31, 5.26, 13.6], [2.88, 4.4, 14.45], [-1.44, 3.54, 15.31], [2.88, 5.74, 15.8], [-1.44, 2.2, 16.65], [-2.88, 3.06, 17.51], [4.31, 5.26, 17.99], [2.88, 4.4, 18.85], [-1.45, 3.54, 19.69], [2.87, 5.73, 20.22], [-1.43, 2.2, 21.04], [-2.87, 3.1, 21.88], [4.37, 5.4, 22.47], [2.95, 4.46, 23.41], [-1.4, 3.69, 24.13], [2.95, 5.64, 43.16], [-3.83, 3.54, 42.48], [1.97, 3.32, 42.38], [-2.84, 5.65, 43.48], [-0.08, 7.89, 40.94], [-1.81, 5.92, 41.15], [-1.42, 1.38, 40.96], [-0.14, 3.67, 40.91], [-2.98, 5.75, 38.83], [1.38, 3.54, 38.83], [-4.36, 3.49, 38.79], [2.83, 5.69, 38.77], [-0.07, 3.49, 36.69], [-1.48, 1.32, 36.65], [-1.48, 5.73, 36.65], [-0.06, 7.95, 36.62], [2.81, 5.75, 34.54], [-4.35, 3.52, 34.5], [1.39, 3.52, 34.51], [-2.95, 5.69, 34.47], [-0.07, 7.89, 32.39], [-1.48, 5.72, 32.36], [-1.48, 1.33, 32.35], [-0.06, 3.55, 32.32], [-2.94, 5.76, 30.27], [1.38, 3.53, 30.19], [-4.35, 3.53, 30.23], [2.8, 5.69, 30.16], [-0.08, 3.49, 28.07], [-1.45, 1.32, 28.07], [-1.45, 5.72, 28.12], [-0.09, 7.96, 28.08], [2.91, 5.79, 25.9], [-4.21, 3.48, 26.22], [1.53, 3.61, 26.02], [-2.95, 5.75, 26.03]], "largest_force_eV_per_A": 0.234}, "notes_on_the_results": {"warnings": ["In r²SCAN's narrower gaps the two crystals' bands overlap, so charge that passes between them may make the offsets too small."]}, "run_times": ["structure search with the learned potential PET-MAD and D3 (132 atoms): 513 s on 16 vCPUs (AMD EPYC).", "r²SCAN+rVV10 potentials and edges of a bulk crystal in our DFT code, 2 runs (6 to 8 atoms): 4 to 8 s each on 16 vCPUs (AMD EPYC).", "HSE06 band edges of a bulk crystal in our DFT code, 2 runs (6 to 8 atoms): 5 to 17 s each on 16 vCPUs (AMD EPYC).", "r²SCAN+rVV10 relaxation of a slab in our DFT code, 3 runs (36 to 132 atoms): 42 to 466 s each on 16 vCPUs (Intel Xeon).", "r²SCAN+rVV10 single point of a slab in our DFT code, 3 runs (36 to 132 atoms): 39 to 201 s each on 16 vCPUs (Intel Xeon)."]}